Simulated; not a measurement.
{"material": "Fm-3m Ag(100) on I-43m Li₃NbO₄(100)", "family": "metals on semiconductors and insulators", "design": {"substrate": "Li3NbO4", "film": "Ag", "fit": 1}, "method": "One abrupt interface between two stoichiometric slabs in vacuum, at 0 K, with the film strained to the substrate. Indices are on the axes of each space group's standard setting. Each crystal was relaxed beforehand in r²SCAN+rVV10 in VASP. The learned potential PET-MAD ranked its faces and endings, and with D3 chose the arrangement, and but for magnetic metals and some other magnets set the film's thinning and inner displacements and each slab's far face, which DFT holds as they are. r²SCAN+rVV10 in our DFT code (PAW, 480 eV, dipole correction) relaxed up to 6 Å on each side of the interface, and the same atoms of each slab alone, for up to three pairs of endings. The values are those of the pair with the highest work of separation less the cost of its two cuts, which is the potential's less what the bare slabs gain in DFT. Band edges are those of the unstrained bulk crystals in HSE06, plus any spin–orbit shift from r²SCAN in VASP, lined up by the atoms' potentials in each slab's middle, and followed to the interface along any field there.", "check_against_measurements": {"summary": "The barriers were compared with published measurements on 249 pairs, whatever face was measured and with a pair's two barriers related by its measured gap, and were 0.45 eV off for electrons and 0.53 for holes (root mean square), with the largest misses on wide gaps. Their differences between two substrates under one metal beat predicting none, though for electrons only narrowly without the gaps of over 5 eV, but those between two metals on one substrate didn't: they were 0.44 eV off against 0.38, though 70% of those measured at 0.2 eV or more had the right sign. The works were compared with those of 62 pairs, mostly from liquid drops on ceramics or glass and then raised by 28% (the median by which the solid metals' calculated surface energies exceed their liquids' measured surface tensions), and were 0.76 J/m² too high on average, most of all on nitrides, SiC and diamond, and their differences were worse than predicting none (1.04 against 0.54 J/m²). The dipole is unchecked. Where two metals' barriers were calculated to differ by 0.65 eV or more, the measured difference was typically a third of that, so a ranking of metals is the calculation's, and may not hold in real contacts. The 25 electron barriers that were calculated at 0.6 eV or less, with 1.5 eV or more for holes, were 0.5 eV too low on average. About a fifth of the library was added after this comparison: most of its magnets, ordered alloys and semimetals, every crystal of over 24 atoms, and those with Pr, Nd or a noble gas. Eleven electron barriers with those metals, seven of them Cr's, were then 0.77 eV off, or 0.43 without Cr on BN, which was 2.2 eV too low. Three more were stopped unfinished.", "properties": {"electron barrier": {"bar": "missed, with an error in a change of substrate of 0.63 eV, against a bar of 0.40 and 1.31 for predicting no change", "least_change_taken_as_resolved": "0.65 eV"}, "hole barrier": {"bar": "missed, with an error in a change of substrate of 0.80 eV, against a bar of 0.40 and 1.71 for predicting no change", "least_change_taken_as_resolved": "0.8 eV"}}, "failed": {"a barrier's change between two metals on one substrate": "an error of 0.44 eV, against a bar of 0.40 and 0.38 for predicting no change", "work of separation": "an error in a change of 1.04 J/m², against a bar of 0.45 and 0.54 for predicting no change"}}, "known_limit": "Against measurements of liquid metals on crystals with a gap, this method's works of separation did worse than predicting no change. They are those of ideal, clean faces, and can be many times the measured ones, above all on diamond, SiC and nitrides.", "warnings": ["Only those faces of Li₃NbO₄ that have small cells were tried, so it may have one of lower energy.", "Nothing tests how far the two crystals would react in time, or whether this interface could be grown. Other faces, endings or oxygen contents can give very different values."], "substrate": {"formula": "Li3NbO4", "space_group": "I-43m", "lattice_lengths_A": [8.359, 8.359, 8.359], "face": "(100)", "cells_in_the_ending": 1, "outer_planes_before_relaxing": "Li₆Nb₂O₈, Li₆Nb₂O₈ at 2.3 Å", "on_the_relaxed_bare_face": "each element's outermost atom lies at a depth of 0.0 Å for O, 0.1 Å for Li and 0.4 Å for Nb", "hse06_gap_eV": 5.48, "r2scan_rvv10_gap_without_spin_orbit_coupling_eV": 4.44, "spin_orbit_coupling_included": true, "bare_ionisation_energy_eV": 7.31, "bare_electron_affinity_eV": 1.83}, "film": {"formula": "Ag", "space_group": "Fm-3m", "lattice_lengths_A": [4.083, 4.083, 4.083], "face": "(100)", "cells_in_the_ending": 1, "outer_planes_before_relaxing": "Ag, Ag at 2.0 Å", "note": "The lattice lengths are the unstrained crystal's, and the bare levels the strained film's.", "bare_work_function_eV": 4.35}, "fit": "8 cells of Ag(100) on 1 of Li₃NbO₄(100), with [010] along [001], in 69.9 Å² and 208 atoms; the film is strained by +2.4% and +2.4% in the plane and −3.3% along its normal", "values": {"electron_barrier_eV": 1.34, "hole_barrier_eV": 4.14, "work_of_separation_J_per_m2": 0.74, "shortest_distance_across_A": 2.52, "interface_dipole_eV": 1.18}, "standard_errors": {}, "definitions": {"electron_barrier_eV": "The substrate's conduction edge less the Fermi level.", "hole_barrier_eV": "The Fermi level less the substrate's valence edge.", "work_of_separation_J_per_m2": "The energy to part the interface into two relaxed slabs, with the film still strained.", "shortest_distance_across_A": "The shortest distance between an atom of the substrate and one of the film.", "interface_dipole_eV": "How far joining raises the film's levels against the substrate's, from where a common vacuum level puts them."}, "search": ["the learned potential PET-MAD, with D3's dispersion, relaxed 32 placings, and has a work of separation of 0.96 J/m² for this one", "Li₃NbO₄ ends, before relaxing and in one cell of its face, in Li₆Nb₂O₈, Li₆Nb₂O₈ at 2.3 Å"], "other_endings": [], "bonding": "shortest distance across 2.52 Å (Ag–O, the film's atom first); contacts within 1.17 times their covalent radii and 0.7 Å of both atoms' shortest: none", "structure": {"cell_A": [[8.359, 0.0, 0.0], [0.0, 8.359, 0.0], [0.0, 0.0, 44.8]], "symbols": "Li Li O O Li Li Li Li O O O O O O Nb Nb Nb Nb O O O O O O Li Li Li Li O O Li Li Li Li O O Li Li Li Li O O O O O O Nb Nb Nb Nb O O O O O O Li Li Li Li O O Li Li Li Li O O Li Li Li Li O O O O O O Nb Nb Nb Nb O O O O O O Li Li Li Li O O Li Li Li Li O O Li Li Li Li O O O O O O Nb Nb Nb Nb O O O O O O Li Li Li Li O O Li Li Li Li O O Li Li Li Li O O O O O O Nb Nb Nb Nb O O O O O O Li Li Li Li O O Li Li Ag Ag Ag Ag Ag Ag Ag Ag Ag Ag Ag Ag Ag Ag Ag Ag Ag Ag Ag Ag Ag Ag Ag Ag Ag Ag Ag Ag Ag Ag Ag Ag Ag Ag Ag Ag Ag Ag Ag Ag Ag Ag Ag Ag Ag Ag Ag Ag", "substrate_atoms": 160, "positions_from_the_learned_potential_A": [[7.3, 1.06, 6.91], [1.06, 7.3, 6.91], [3.27, 3.27, 6.8], [5.09, 5.08, 6.78], [7.44, 5.17, 6.88], [0.92, 3.19, 6.89], [5.17, 7.45, 6.88], [3.19, 0.91, 6.88], [1.2, 5.18, 6.85], [7.16, 3.18, 6.85], [5.18, 1.19, 6.85], [3.18, 7.16, 6.85], [7.32, 7.32, 7.03], [1.04, 1.03, 7.03], [5.29, 3.07, 7.12], [3.07, 5.29, 7.13], [1.19, 1.18, 8.88], [7.18, 7.17, 8.88], [3.14, 5.23, 8.97], [5.23, 3.13, 8.97], [3.05, 1.03, 9.04], [5.31, 7.33, 9.04], [7.32, 5.31, 9.04], [1.03, 3.05, 9.04], [5.06, 1.0, 9.06], [3.3, 7.36, 9.06], [7.36, 3.29, 9.06], [1.0, 5.06, 9.05], [7.41, 0.95, 9.1], [0.95, 7.4, 9.1], [3.16, 3.16, 9.22], [5.2, 5.2, 9.23], [3.16, 5.2, 10.99], [5.2, 3.16, 10.99], [7.41, 7.41, 11.03], [0.95, 0.95, 11.02], [3.29, 1.0, 11.08], [5.07, 7.36, 11.07], [1.0, 3.28, 11.07], [7.36, 5.07, 11.08], [5.32, 1.03, 11.1], [3.04, 7.33, 11.1], [1.03, 5.32, 11.1], [7.33, 3.04, 11.1], [3.15, 3.15, 11.2], [5.21, 5.21, 11.2], [1.18, 7.18, 11.24], [7.18, 1.18, 11.24], [5.36, 5.36, 13.07], [3.0, 3.0, 13.07], [7.33, 1.03, 13.11], [1.03, 7.33, 13.11], [7.22, 5.21, 13.21], [1.14, 3.15, 13.21], [3.15, 1.14, 13.21], [5.21, 7.22, 13.21], [0.89, 5.19, 13.23], [7.47, 3.17, 13.23], [3.17, 7.47, 13.23], [5.19, 0.89, 13.23], [3.23, 5.13, 13.29], [5.13, 3.23, 13.29], [7.35, 7.35, 13.36], [1.01, 1.01, 13.36], [7.35, 1.01, 15.13], [1.01, 7.35, 15.13], [3.23, 3.23, 15.2], [5.13, 5.13, 15.2], [7.47, 5.19, 15.26], [0.89, 3.17, 15.26], [5.19, 7.47, 15.26], [3.17, 0.89, 15.26], [1.14, 5.21, 15.28], [7.22, 3.15, 15.28], [5.21, 1.14, 15.28], [3.15, 7.22, 15.28], [7.33, 7.33, 15.38], [1.03, 1.03, 15.38], [5.36, 3.0, 15.42], [3.0, 5.36, 15.42], [1.18, 1.18, 17.25], [7.18, 7.18, 17.25], [3.15, 5.21, 17.29], [5.21, 3.15, 17.29], [3.04, 1.03, 17.39], [5.32, 7.33, 17.39], [7.33, 5.32, 17.39], [1.03, 3.04, 17.39], [5.07, 1.01, 17.41], [3.29, 7.35, 17.41], [7.35, 3.29, 17.41], [1.01, 5.07, 17.41], [7.41, 0.95, 17.47], [0.95, 7.41, 17.47], [3.17, 3.17, 17.54], [5.19, 5.19, 17.54], [3.17, 5.19, 19.31], [5.19, 3.17, 19.31], [7.41, 7.41, 19.38], [0.95, 0.95, 19.38], [3.29, 1.01, 19.44], [5.07, 7.35, 19.44], [1.01, 3.29, 19.44], [7.35, 5.07, 19.44], [5.32, 1.03, 19.46], [3.04, 7.33, 19.46], [1.03, 5.32, 19.46], [7.33, 3.04, 19.46], [3.15, 3.15, 19.56], [5.21, 5.21, 19.56], [1.18, 7.18, 19.6], [7.18, 1.18, 19.6], [5.36, 5.36, 21.41], [3.0, 3.0, 21.41], [7.33, 1.03, 21.48], [1.03, 7.33, 21.48], [7.22, 5.21, 21.58], [1.14, 3.15, 21.58], [3.15, 1.14, 21.58], [5.21, 7.22, 21.58], [0.88, 5.19, 21.56], [7.47, 3.17, 21.56], [3.17, 7.47, 21.56], [5.19, 0.89, 21.56], [3.23, 5.13, 21.67], [5.13, 3.23, 21.67], [7.35, 7.35, 21.61], [1.01, 1.01, 21.61], [7.33, 1.04, 23.42], [1.03, 7.33, 23.42], [3.22, 3.23, 23.59], [5.14, 5.14, 23.59], [7.47, 5.17, 23.57], [0.89, 3.19, 23.58], [5.17, 7.47, 23.57], [3.19, 0.89, 23.57], [1.13, 5.22, 23.64], [7.23, 3.14, 23.64], [5.22, 1.13, 23.64], [3.14, 7.23, 23.64], [7.31, 7.31, 23.7], [1.05, 1.05, 23.71], [5.36, 3.0, 23.77], [3.0, 5.37, 23.77], [1.12, 1.13, 25.54], [7.23, 7.24, 25.54], [3.14, 5.23, 25.65], [5.22, 3.14, 25.65], [3.01, 1.0, 25.77], [5.35, 7.36, 25.77], [7.35, 5.35, 25.77], [1.0, 3.01, 25.77], [5.09, 1.01, 25.76], [3.26, 7.35, 25.76], [7.36, 3.26, 25.76], [1.01, 5.12, 25.76], [7.44, 0.92, 25.81], [0.92, 7.44, 25.8], [3.14, 3.16, 25.74], [5.21, 5.21, 25.74], [7.32, 3.14, 38.02], [7.32, 5.23, 36.08], [7.32, 3.14, 34.1], [7.32, 5.23, 32.13], [7.31, 3.14, 30.15], [7.32, 5.23, 28.25], [3.14, 3.14, 38.02], [3.14, 5.23, 36.08], [3.14, 3.14, 34.1], [3.14, 5.23, 32.14], [3.15, 3.15, 30.14], [3.13, 5.24, 28.19], [5.23, 1.05, 38.02], [5.23, 3.14, 36.08], [5.23, 1.05, 34.1], [5.23, 3.14, 32.14], [5.23, 1.06, 30.15], [5.23, 3.14, 28.19], [7.32, 7.32, 38.02], [7.32, 1.05, 36.08], [7.32, 7.32, 34.1], [7.32, 1.05, 32.14], [7.32, 7.32, 30.17], [7.31, 1.06, 28.25], [1.05, 1.05, 38.02], [1.05, 3.14, 36.08], [1.05, 1.05, 34.1], [1.05, 3.14, 32.13], [1.05, 1.05, 30.17], [1.05, 3.15, 28.25], [3.14, 7.32, 38.02], [3.14, 1.05, 36.08], [3.14, 7.32, 34.1], [3.14, 1.05, 32.13], [3.14, 7.31, 30.15], [3.13, 1.05, 28.25], [5.23, 5.23, 38.02], [5.23, 7.32, 36.08], [5.23, 5.23, 34.1], [5.23, 7.32, 32.13], [5.22, 5.22, 30.14], [5.22, 7.32, 28.25], [1.05, 5.23, 38.02], [1.05, 7.32, 36.08], [1.05, 5.23, 34.1], [1.05, 7.32, 32.14], [1.06, 5.23, 30.16], [1.05, 7.32, 28.25]], "relaxed_positions_A": [[7.3, 1.06, 6.91], [1.06, 7.3, 6.91], [3.27, 3.27, 6.8], [5.09, 5.08, 6.78], [7.44, 5.17, 6.88], [0.92, 3.19, 6.89], [5.17, 7.45, 6.88], [3.19, 0.91, 6.88], [1.2, 5.18, 6.85], [7.16, 3.18, 6.85], [5.18, 1.19, 6.85], [3.18, 7.16, 6.85], [7.32, 7.32, 7.03], [1.04, 1.03, 7.03], [5.29, 3.07, 7.12], [3.07, 5.29, 7.13], [1.19, 1.18, 8.88], [7.18, 7.17, 8.88], [3.14, 5.23, 8.97], [5.23, 3.13, 8.97], [3.05, 1.03, 9.04], [5.31, 7.33, 9.04], [7.32, 5.31, 9.04], [1.03, 3.05, 9.04], [5.06, 1.0, 9.06], [3.3, 7.36, 9.06], [7.36, 3.29, 9.06], [1.0, 5.06, 9.05], [7.41, 0.95, 9.1], [0.95, 7.4, 9.1], [3.16, 3.16, 9.22], [5.2, 5.2, 9.23], [3.16, 5.2, 10.99], [5.2, 3.16, 10.99], [7.41, 7.41, 11.03], [0.95, 0.95, 11.02], [3.29, 1.0, 11.08], [5.07, 7.36, 11.07], [1.0, 3.28, 11.07], [7.36, 5.07, 11.08], [5.32, 1.03, 11.1], [3.04, 7.33, 11.1], [1.03, 5.32, 11.1], [7.33, 3.04, 11.1], [3.15, 3.15, 11.2], [5.21, 5.21, 11.2], [1.18, 7.18, 11.24], [7.18, 1.18, 11.24], [5.36, 5.36, 13.07], [3.0, 3.0, 13.07], [7.33, 1.03, 13.11], [1.03, 7.33, 13.11], [7.22, 5.21, 13.21], [1.14, 3.15, 13.21], [3.15, 1.14, 13.21], [5.21, 7.22, 13.21], [0.89, 5.19, 13.23], [7.47, 3.17, 13.23], [3.17, 7.47, 13.23], [5.19, 0.89, 13.23], [3.23, 5.13, 13.29], [5.13, 3.23, 13.29], [7.35, 7.35, 13.36], [1.01, 1.01, 13.36], [7.35, 1.01, 15.13], [1.01, 7.35, 15.13], [3.23, 3.23, 15.2], [5.13, 5.13, 15.2], [7.47, 5.19, 15.26], [0.89, 3.17, 15.26], [5.19, 7.47, 15.26], [3.17, 0.89, 15.26], [1.14, 5.21, 15.28], [7.22, 3.15, 15.28], [5.21, 1.14, 15.28], [3.15, 7.22, 15.28], [7.33, 7.33, 15.38], [1.03, 1.03, 15.38], [5.36, 3.0, 15.42], [3.0, 5.36, 15.42], [1.18, 1.18, 17.25], [7.18, 7.18, 17.25], [3.15, 5.21, 17.29], [5.21, 3.15, 17.29], [3.04, 1.03, 17.39], [5.32, 7.33, 17.39], [7.33, 5.32, 17.39], [1.03, 3.04, 17.39], [5.07, 1.01, 17.41], [3.29, 7.35, 17.41], [7.35, 3.29, 17.41], [1.01, 5.07, 17.41], [7.41, 0.95, 17.47], [0.95, 7.41, 17.47], [3.17, 3.17, 17.54], [5.19, 5.19, 17.54], [3.17, 5.19, 19.31], [5.19, 3.17, 19.31], [7.41, 7.41, 19.38], [0.95, 0.95, 19.38], [3.29, 1.01, 19.44], [5.07, 7.35, 19.44], [1.01, 3.29, 19.44], [7.35, 5.07, 19.44], [5.32, 1.03, 19.46], [3.04, 7.33, 19.46], [1.03, 5.32, 19.46], [7.33, 3.04, 19.46], [3.15, 3.15, 19.56], [5.21, 5.21, 19.56], [1.18, 7.18, 19.6], [7.18, 1.18, 19.6], [5.36, 5.36, 21.43], [3.0, 3.0, 21.43], [7.33, 1.03, 21.47], [1.03, 7.33, 21.47], [7.22, 5.21, 21.57], [1.14, 3.15, 21.57], [3.15, 1.14, 21.57], [5.21, 7.22, 21.57], [0.88, 5.19, 21.59], [7.47, 3.17, 21.59], [3.17, 7.48, 21.59], [5.19, 0.88, 21.59], [3.23, 5.13, 21.65], [5.13, 3.23, 21.65], [7.34, 7.34, 21.69], [1.02, 1.02, 21.69], [7.34, 1.02, 23.48], [1.02, 7.34, 23.48], [3.22, 3.23, 23.56], [5.13, 5.14, 23.56], [7.47, 5.18, 23.63], [0.89, 3.18, 23.63], [5.18, 7.47, 23.63], [3.18, 0.89, 23.63], [1.13, 5.21, 23.63], [7.23, 3.15, 23.63], [5.21, 1.13, 23.63], [3.15, 7.23, 23.63], [7.31, 7.32, 23.72], [1.04, 1.04, 23.72], [5.36, 3.0, 23.78], [3.0, 5.36, 23.78], [1.13, 1.13, 25.58], [7.23, 7.23, 25.58], [3.15, 5.21, 25.63], [5.21, 3.15, 25.63], [3.01, 1.0, 25.77], [5.35, 7.36, 25.77], [7.35, 5.35, 25.77], [1.0, 3.01, 25.77], [5.1, 1.01, 25.81], [3.26, 7.35, 25.81], [7.35, 3.26, 25.81], [1.01, 5.1, 25.81], [7.44, 0.92, 25.82], [0.92, 7.44, 25.82], [3.15, 3.15, 25.82], [5.21, 5.21, 25.82], [7.31, 3.14, 38.14], [7.31, 5.23, 36.21], [7.32, 3.14, 34.22], [7.32, 5.23, 32.22], [7.31, 3.14, 30.27], [7.32, 5.24, 28.34], [3.13, 3.14, 38.14], [3.13, 5.23, 36.21], [3.14, 3.14, 34.22], [3.14, 5.23, 32.23], [3.14, 3.15, 30.27], [3.13, 5.23, 28.32], [5.22, 1.05, 38.14], [5.22, 3.14, 36.21], [5.23, 1.05, 34.22], [5.23, 3.14, 32.23], [5.22, 1.05, 30.27], [5.23, 3.13, 28.32], [7.31, 7.32, 38.14], [7.31, 1.05, 36.21], [7.32, 7.32, 34.22], [7.32, 1.05, 32.23], [7.32, 7.32, 30.28], [7.32, 1.05, 28.33], [1.04, 1.05, 38.14], [1.04, 3.14, 36.21], [1.05, 1.05, 34.22], [1.05, 3.14, 32.22], [1.05, 1.05, 30.28], [1.05, 3.13, 28.34], [3.13, 7.32, 38.14], [3.13, 1.05, 36.21], [3.14, 7.32, 34.22], [3.14, 1.05, 32.22], [3.14, 7.31, 30.27], [3.13, 1.05, 28.34], [5.22, 5.23, 38.14], [5.22, 7.32, 36.21], [5.23, 5.23, 34.22], [5.23, 7.32, 32.22], [5.22, 5.22, 30.27], [5.23, 7.32, 28.34], [1.04, 5.23, 38.14], [1.04, 7.32, 36.21], [1.05, 5.23, 34.22], [1.05, 7.32, 32.23], [1.05, 5.23, 30.27], [1.04, 7.32, 28.33]], "largest_force_eV_per_A": 0.015}, "run_times": ["structure search with the learned potential PET-MAD and D3 (208 atoms): 469 s on 16 vCPUs (AMD EPYC).", "r²SCAN+rVV10 potentials and edges of a bulk crystal in our DFT code (32 atoms): 9 s on 16 vCPUs (AMD EPYC).", "HSE06 band edges of a bulk crystal in our DFT code (32 atoms): 17 s on 60 vCPUs (AMD EPYC).", "r²SCAN+rVV10 relaxation of a slab in our DFT code, 3 runs (48 to 208 atoms): 43 to 762 s each on 16 vCPUs (AMD EPYC).", "r²SCAN+rVV10 single point of a slab in our DFT code, 3 runs (48 to 208 atoms): 22 to 551 s each on 16 vCPUs (AMD EPYC)."]}